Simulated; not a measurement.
{"series": "Thermal ALD on Ru(10-15) from Ru(Me-amd)2(CO)2", "what_changes": "the co-reactant", "about": "These values are gathered from the members' own records, and the series may have further members that aren't given here. A pair of members is compared in the methods that have both. The methods disagree on it if two put it in opposite orders, each by more than any stated margin, and it's otherwise too close to tell if one is within that margin. Signs are counted likewise. A percentage is null where the mean size is within the margin. Agreement between methods doesn't show that they're right.", "quantities": [{"quantity": "the lowest temperature at which the film grows, limited or not, in K", "methods_and_checks": ["Our own mean-field simulations of thermal ALD on one face of the film, every 25 °C from 50 to 650 °C, with rate constants from plane-wave DFT: rev-vdW-DF2's structures and vibrations, and each functional's single points. Doses are 10 Pa of the precursor for 2 s and 100 Pa of each co-reactant for 10 s. optB88-vdW is close kin to rev-vdW-DF2, and RPBE has no dispersion, which can give a molecule a false barrier to landing. The model has only the film's own surface and buries free carbon only where a quantity says so, so it can miss the decomposition that ends a real window. It assumes that by-products never return, so that an uphill cycle can run, that a dose of Si or B limits itself, and that just one layer of a compound film can react in a cycle, and mixes freely. It also assumes that H and a co-reactant's own species don't crowd the precursor's, though in DFT's layers they do. Many windows rest on that, so a note gives rev-vdW-DF2's value with shared crowding where it differs. Each cycle has its own list of steps, whose choice can change a carbon-bearing precursor's growth hundreds of times, and decide whether there is any. A full layer can jam, since a step's products need their whole size in it, which can give a false lack of growth. Growth can be very sensitive to those sizes: making one residue 7% smaller cut one cycle's a hundredfold, and giving fragments that differ only in H their own sizes, in place of one, moved some onsets by over 200 K, in several functionals alike. Growth counts as the film's where it's near its composition, the precursor doesn't go on depositing with its residues, and no one foreign solid stays favoured, with over one atom a nm² of its foreign elements on the face, through all the doses (in unlimited growth, the precursor's) of the last cycle, or of most of the last ones where they swing. One usually is after some dose, so a real film may be impure. Growth doesn't count as self-limited where a longer dose of the precursor, or of a co-reactant with Al or Zn, was found to raise the deposit steeply, to several layers. All four functionals put every checked deposition from a halide, a carbonyl or RuO4 too far uphill, by about half of its enthalpy's mean size, so a lack of growth, or etching, may be false even where they agree. This model missed our pass mark against published processes (70% of each outcome right, and temperatures within 50 K, better than guessing their median and 75% in order). So did an earlier version, whose cases guided its changes. It ran at its own doses, on flat faces, and is fitted to no case, but wasn't built blind to any. Growth counted, self-limited or not, at any temperature that the paper tried, unless one foreign solid stayed favoured. The figures are rev-vdW-DF2's. Its new cases are too few for a pass. Of 6 processes that grew the metal, it grew it in 3, but all of those are just old cases with one more dose. In 6 that grew an oxide or a nitride, it grew no metal, but nothing else either. For 7 precursors, its temperatures of decomposition were a mean 219 K from the published ones (42% of the absolute temperature; +162 K with its sign), or 120 K (23%; +40 K) if their carbon can become graphite, against 85 K for guessing their median. Many of the published ones are only upper bounds, and one is disputed. On the old cases, which are no test of the changes, it grew the metal in 19 of the 24 that did (RPBE in 4, and rev-vdW-DF2 in 2 if every adsorbate crowds every other), and wrongly in 3 of the 11 that didn't. It was off by 78 K (16%; +58 K) in 18 lowest reported temperatures of growth, against 47 K for guessing, and by 267 K (50%; +255 K) in 8 of decomposition, or 126 K (24%; +37 K) with graphite, against 86 K. Temperatures outside 50 to 650 °C count as those ends, and without graphite 9 of the 15 precursors didn't decompose below 650 °C. Most of the processes that grew the metal burn the ligands of Ru, Rh or Ir, and none confirms the model's growth from a chloride, or of a silicide or an aluminide. The model also missed our pass mark on published processes for Co, Cu, Ni, Pt, W and four nitrides, with no silicide or aluminide among them. They were listed beforehand, but the model was then changed after runs on closely related cycles, and a few weren't calculated. In rev-vdW-DF2 it grew the metal in 13 of 15 that did (7 if every adsorbate crowds every other, and 4 in RPBE), though two of those were only a Cu precursor's own decomposition. The count stayed at 13 until more of nitrogen's steps were added, which made it 14, but that came after these results had been seen, so the gain is no test. It grew the metal in just 2 of 12 more that had been set aside as poorer tests. It grew a conducting nitride in 2 of 10 that did, and only from 450 °C. Of 28 that gave an oxide, another nitride or nothing, it wrongly grew the conductor in 11 (4 with that crowding), and nothing in 14. With O₂ or O₃ as the only co-reactant, all 12 processes of Co, Cu, Ni and W really gave oxides, but it gave the metal in 7. It was off by a mean 122 K (23% of the absolute temperature; +89 K with its sign) in 11 lowest reported temperatures of growth, most of all on the nitrides, against 79 K for guessing their median. In 11 temperatures of decomposition, many only bounds and none on Cu or Ni, it was off by 264 K (51%; +264 K), or 135 K (26%; +84 K) with graphite, against 66 K. Those figures count as 650 °C the 2 that didn't grow below that, and the 7 that didn't decompose (1 with graphite)."], "members": [{"member": "Al(CH3)3", "note": "None up to 923 K in rev-vdW-DF2, r²SCAN+rVV10, optB88-vdW and RPBE. In the model all sites are alike, and each fragment and top has the best place that was found, so on this face every site can act as the step's edge, and the terraces have no paths of their own. As the precursor lands, a ligand already lets go of much of its hold on the metal, so its binding includes that, and its first barriers aren't those of the whole molecule. Whether a search finds such a form is partly chance, and can make similar precursors' binding differ by over 2 eV. The precursor's carbon has no sink in the model's main runs, so any that stays shuts the face, and limits the growth by assumption. A lack of deposition by the precursor alone, or a window's upper end, is therefore no sign that it's stable. In the other limit, if its carbon can also become graphite with no barrier, which may be too easy, the precursor alone first goes on depositing at 125 °C in rev-vdW-DF2. Only bare C atoms and chains become graphite, so any other fragments can jam the face, and delay that by over 100 K."}, {"member": "B2H6", "note": "None up to 923 K in rev-vdW-DF2, r²SCAN+rVV10, optB88-vdW and RPBE. The cycles already deposit from 398 K in rev-vdW-DF2 (solid BN), 323 K in optB88-vdW (solid BN) and 398 K in RPBE (solid BN), and only the favouring of that solid keeps this from counting. How much of it would form wasn't calculated. In the model all sites are alike, and each fragment and top has the best place that was found, so on this face every site can act as the step's edge, and the terraces have no paths of their own. As the precursor lands, a ligand already lets go of much of its hold on the metal, so its binding includes that, and its first barriers aren't those of the whole molecule. Whether a search finds such a form is partly chance, and can make similar precursors' binding differ by over 2 eV. The precursor's carbon has no sink in the model's main runs, so any that stays shuts the face, and limits the growth by assumption. A lack of deposition by the precursor alone, or a window's upper end, is therefore no sign that it's stable. In the other limit, if its carbon can also become graphite with no barrier, which may be too easy, the precursor alone first goes on depositing at 125 °C in rev-vdW-DF2. Only bare C atoms and chains become graphite, so any other fragments can jam the face, and delay that by over 100 K. Growth counts as self-limited at 100 to 125 °C in optB88-vdW; 300 to 325 °C in RPBE, though it's unlimited at a lower temperature. Only thresholds tell the two apart, so it may still rise in step with the dose. At 100 to 125 °C in optB88-vdW the cycles don't settle, but swing, and their mean is given. Such swings need the model's uniform layer, and may not be real. Near or below the simulated amounts of B*, DFT's layers rebuild the face or react, so their saturation is unsure, and a real face may go on reacting."}, {"member": "CH3OH", "note": "None up to 923 K in rev-vdW-DF2, r²SCAN+rVV10 and optB88-vdW. The cycles already deposit from 398 K in rev-vdW-DF2 (solid C), 323 K in optB88-vdW (solid C) and 398 K in RPBE (solid C), and only the favouring of that solid keeps this from counting. How much of it would form wasn't calculated. In the model all sites are alike, and each fragment and top has the best place that was found, so on this face every site can act as the step's edge, and the terraces have no paths of their own. As the precursor lands, a ligand already lets go of much of its hold on the metal, so its binding includes that, and its first barriers aren't those of the whole molecule. Whether a search finds such a form is partly chance, and can make similar precursors' binding differ by over 2 eV. The precursor's carbon has no sink in the model's main runs, so any that stays shuts the face, and limits the growth by assumption. A lack of deposition by the precursor alone, or a window's upper end, is therefore no sign that it's stable. In the other limit, if its carbon can also become graphite with no barrier, which may be too easy, the precursor alone first goes on depositing at 125 °C in rev-vdW-DF2. Only bare C atoms and chains become graphite, so any other fragments can jam the face, and delay that by over 100 K. Growth counts as self-limited at 75 to 125 and 325 °C in optB88-vdW; 275 to 375 °C in RPBE, though it's unlimited at a lower temperature. Only thresholds tell the two apart, so it may still rise in step with the dose. At 100 to 125 °C in optB88-vdW the cycles don't settle, but swing, and their mean is given. Such swings need the model's uniform layer, and may not be real.", "RPBE": 598.0}, {"member": "H2", "note": "None up to 923 K in r²SCAN+rVV10. With shared crowding, none. The cycles already deposit from 423 K in r²SCAN+rVV10 (solid C), 323 K in optB88-vdW (solid C) and 398 K in RPBE (solid C), and only the favouring of that solid keeps this from counting. How much of it would form wasn't calculated. At 100 °C rev-vdW-DF2 favours solid C after Ru(Me-amd)2(CO)2, by 0.73 eV an atom. The model keeps such atoms on top, for another dose to remove, so a real film may be less pure, or that solid. In the model all sites are alike, and each fragment and top has the best place that was found, so on this face every site can act as the step's edge, and the terraces have no paths of their own. As the precursor lands, a ligand already lets go of much of its hold on the metal, so its binding includes that, and its first barriers aren't those of the whole molecule. Whether a search finds such a form is partly chance, and can make similar precursors' binding differ by over 2 eV. The precursor's carbon has no sink in the model's main runs, so any that stays shuts the face, and limits the growth by assumption. A lack of deposition by the precursor alone, or a window's upper end, is therefore no sign that it's stable. In the other limit, if its carbon can also become graphite with no barrier, which may be too easy, the precursor alone first goes on depositing at 125 °C in rev-vdW-DF2. Only bare C atoms and chains become graphite, so any other fragments can jam the face, and delay that by over 100 K. Growth counts as self-limited at 75 to 650 °C in optB88-vdW; 275 to 300 and 400 to 650 °C in RPBE, though it's unlimited at a lower temperature. Only thresholds tell the two apart, so it may still rise in step with the dose. At 125 °C in optB88-vdW the cycles don't settle, but swing, and their mean is given. Such swings need the model's uniform layer, and may not be real.", "rev-vdW-DF2": 373.0, "optB88-vdW": 348.0, "RPBE": 473.0}, {"member": "H2O", "note": "With shared crowding, 398 K. The cycles already deposit from 398 K in rev-vdW-DF2 (solid C) and 323 K in optB88-vdW (solid C), and only the favouring of that solid keeps this from counting. How much of it would form wasn't calculated. At 275 °C rev-vdW-DF2 favours solid RuO2 after H2O, by 0.11 eV an atom. The model keeps such atoms on top, for another dose to remove, so a real film may be less pure, or that solid. In the model all sites are alike, and each fragment and top has the best place that was found, so on this face every site can act as the step's edge, and the terraces have no paths of their own. As the precursor lands, a ligand already lets go of much of its hold on the metal, so its binding includes that, and its first barriers aren't those of the whole molecule. Whether a search finds such a form is partly chance, and can make similar precursors' binding differ by over 2 eV. The precursor's carbon has no sink in the model's main runs, so any that stays shuts the face, and limits the growth by assumption. A lack of deposition by the precursor alone, or a window's upper end, is therefore no sign that it's stable. In the other limit, if its carbon can also become graphite with no barrier, which may be too easy, the precursor alone first goes on depositing at 125 °C in rev-vdW-DF2. Only bare C atoms and chains become graphite, so any other fragments can jam the face, and delay that by over 100 K. Growth counts as self-limited at 150 to 650 °C in rev-vdW-DF2; 125 to 175 and 250 to 650 °C in optB88-vdW; 225 to 275 and 425 to 650 °C in RPBE, though it's unlimited at a lower temperature. Only thresholds tell the two apart, so it may still rise in step with the dose. At 75 °C in rev-vdW-DF2; 125 °C in optB88-vdW the cycles don't settle, but swing, and their mean is given. Such swings need the model's uniform layer, and may not be real.", "rev-vdW-DF2": 423.0, "r²SCAN+rVV10": 473.0, "optB88-vdW": 448.0, "RPBE": 398.0}, {"member": "HCOOH", "note": "Perhaps lower in optB88-vdW. At 300 °C rev-vdW-DF2 favours solid C after Ru(Me-amd)2(CO)2, by 0.37 eV an atom. The model keeps such atoms on top, for another dose to remove, so a real film may be less pure, or that solid. In the model all sites are alike, and each fragment and top has the best place that was found, so on this face every site can act as the step's edge, and the terraces have no paths of their own. As the precursor lands, a ligand already lets go of much of its hold on the metal, so its binding includes that, and its first barriers aren't those of the whole molecule. Whether a search finds such a form is partly chance, and can make similar precursors' binding differ by over 2 eV. The precursor's carbon has no sink in the model's main runs, so any that stays shuts the face, and limits the growth by assumption. A lack of deposition by the precursor alone, or a window's upper end, is therefore no sign that it's stable. In the other limit, if its carbon can also become graphite with no barrier, which may be too easy, the precursor alone first goes on depositing at 125 °C in rev-vdW-DF2. Only bare C atoms and chains become graphite, so any other fragments can jam the face, and delay that by over 100 K. Growth counts as self-limited at 175 to 650 °C in rev-vdW-DF2; 125 to 650 °C in optB88-vdW; 450 to 650 °C in RPBE, though it's unlimited at a lower temperature. Only thresholds tell the two apart, so it may still rise in step with the dose. At 125 °C in optB88-vdW the cycles don't settle, but swing, and their mean is given. Such swings need the model's uniform layer, and may not be real.", "rev-vdW-DF2": 373.0, "r²SCAN+rVV10": 523.0, "optB88-vdW": 323.0, "RPBE": 373.0}, {"member": "N2H4", "note": "With shared crowding, 573 K. The cycles already deposit from 323 K in optB88-vdW (solid C), and only the favouring of that solid keeps this from counting. How much of it would form wasn't calculated. At 325 °C rev-vdW-DF2 favours solid C after Ru(Me-amd)2(CO)2, by 0.56 eV an atom. The model keeps such atoms on top, for another dose to remove, so a real film may be less pure, or that solid. In the model all sites are alike, and each fragment and top has the best place that was found, so on this face every site can act as the step's edge, and the terraces have no paths of their own. As the precursor lands, a ligand already lets go of much of its hold on the metal, so its binding includes that, and its first barriers aren't those of the whole molecule. Whether a search finds such a form is partly chance, and can make similar precursors' binding differ by over 2 eV. The precursor's carbon has no sink in the model's main runs, so any that stays shuts the face, and limits the growth by assumption. A lack of deposition by the precursor alone, or a window's upper end, is therefore no sign that it's stable. In the other limit, if its carbon can also become graphite with no barrier, which may be too easy, the precursor alone first goes on depositing at 125 °C in rev-vdW-DF2. Only bare C atoms and chains become graphite, so any other fragments can jam the face, and delay that by over 100 K. Growth counts as self-limited at 250 to 650 °C in rev-vdW-DF2; 75 to 125 and 175 to 650 °C in optB88-vdW; 250 to 650 °C in RPBE, though it's unlimited at a lower temperature. Only thresholds tell the two apart, so it may still rise in step with the dose. At 125 °C in optB88-vdW the cycles don't settle, but swing, and their mean is given. Such swings need the model's uniform layer, and may not be real.", "rev-vdW-DF2": 373.0, "r²SCAN+rVV10": 573.0, "optB88-vdW": 348.0, "RPBE": 398.0}, {"member": "NH3", "note": "With shared crowding, 873 K. The cycles already deposit from 348 K in rev-vdW-DF2 (solid C), 698 K in r²SCAN+rVV10 (solid C) and 323 K in optB88-vdW (solid C), and only the favouring of that solid keeps this from counting. How much of it would form wasn't calculated. In the model all sites are alike, and each fragment and top has the best place that was found, so on this face every site can act as the step's edge, and the terraces have no paths of their own. As the precursor lands, a ligand already lets go of much of its hold on the metal, so its binding includes that, and its first barriers aren't those of the whole molecule. Whether a search finds such a form is partly chance, and can make similar precursors' binding differ by over 2 eV. The precursor's carbon has no sink in the model's main runs, so any that stays shuts the face, and limits the growth by assumption. A lack of deposition by the precursor alone, or a window's upper end, is therefore no sign that it's stable. In the other limit, if its carbon can also become graphite with no barrier, which may be too easy, the precursor alone first goes on depositing at 125 °C in rev-vdW-DF2. Only bare C atoms and chains become graphite, so any other fragments can jam the face, and delay that by over 100 K. Growth counts as self-limited at 375 to 650 °C in rev-vdW-DF2; 75 to 125 and 325 to 650 °C in optB88-vdW; 275 to 650 °C in RPBE, though it's unlimited at a lower temperature. Only thresholds tell the two apart, so it may still rise in step with the dose. At 125 °C in optB88-vdW the cycles don't settle, but swing, and their mean is given. Such swings need the model's uniform layer, and may not be real.", "rev-vdW-DF2": 723.0, "r²SCAN+rVV10": 748.0, "optB88-vdW": 723.0, "RPBE": 398.0}, {"member": "O2", "note": "With shared crowding, none. The cycles already deposit from 373 K in optB88-vdW (solid C), and only the favouring of that solid keeps this from counting. How much of it would form wasn't calculated. At 325 °C rev-vdW-DF2 favours solid RuO2 after O2, by 0.66 eV an atom. The model keeps such atoms on top, for another dose to remove, so a real film may be less pure, or that solid. In the model all sites are alike, and each fragment and top has the best place that was found, so on this face every site can act as the step's edge, and the terraces have no paths of their own. As the precursor lands, a ligand already lets go of much of its hold on the metal, so its binding includes that, and its first barriers aren't those of the whole molecule. Whether a search finds such a form is partly chance, and can make similar precursors' binding differ by over 2 eV. The precursor's carbon has no sink in the model's main runs, so any that stays shuts the face, and limits the growth by assumption. A lack of deposition by the precursor alone, or a window's upper end, is therefore no sign that it's stable. In the other limit, if its carbon can also become graphite with no barrier, which may be too easy, the precursor alone first goes on depositing at 125 °C in rev-vdW-DF2. Only bare C atoms and chains become graphite, so any other fragments can jam the face, and delay that by over 100 K. RuO2 or RuO3 leaves as fast as its vapour pressure in the model allows at 550 to 650 °C in rev-vdW-DF2; 600 to 650 °C in r²SCAN+rVV10; 525 to 650 °C in optB88-vdW; 400 to 575 °C in RPBE. That rate is an upper bound, and the pressure can be several powers of ten off, so any etching, onset or end of growth there is unsure. Growth counts as self-limited at 125 and 250 to 500 °C in optB88-vdW, though it's unlimited at a lower temperature. Only thresholds tell the two apart, so it may still rise in step with the dose. At 125 °C in optB88-vdW the cycles don't settle, but swing, and their mean is given. Such swings need the model's uniform layer, and may not be real. Up to 400 °C the film is etched as RuO4 in only some functionals (300 to 400 °C in RPBE), so that may be their error. Near or below the simulated amounts of O*, DFT's layers rebuild the face or react, so their saturation is unsure, and a real face may go on reacting.", "rev-vdW-DF2": 498.0, "r²SCAN+rVV10": 498.0, "optB88-vdW": 523.0, "RPBE": 473.0}, {"member": "O2 and then H2", "note": "Perhaps lower in optB88-vdW. With shared crowding, none. At 250 °C rev-vdW-DF2 favours solid C after Ru(Me-amd)2(CO)2, by 0.62 eV an atom; and RuO2 after O2, by 0.72 eV an atom. The model keeps such atoms on top, for another dose to remove, so a real film may be less pure, or that solid. In the model all sites are alike, and each fragment and top has the best place that was found, so on this face every site can act as the step's edge, and the terraces have no paths of their own. As the precursor lands, a ligand already lets go of much of its hold on the metal, so its binding includes that, and its first barriers aren't those of the whole molecule. Whether a search finds such a form is partly chance, and can make similar precursors' binding differ by over 2 eV. The precursor's carbon has no sink in the model's main runs, so any that stays shuts the face, and limits the growth by assumption. A lack of deposition by the precursor alone, or a window's upper end, is therefore no sign that it's stable. In the other limit, if its carbon can also become graphite with no barrier, which may be too easy, the precursor alone first goes on depositing at 125 °C in rev-vdW-DF2. Only bare C atoms and chains become graphite, so any other fragments can jam the face, and delay that by over 100 K. RuO2 or RuO3 leaves as fast as its vapour pressure in the model allows at 550 to 650 °C in rev-vdW-DF2; 600 to 650 °C in r²SCAN+rVV10; 525 to 650 °C in optB88-vdW; 400 to 575 °C in RPBE. That rate is an upper bound, and the pressure can be several powers of ten off, so any etching, onset or end of growth there is unsure. Growth counts as self-limited at 125 and 250 to 500 °C in optB88-vdW, though it's unlimited at a lower temperature. Only thresholds tell the two apart, so it may still rise in step with the dose. Growth counts as self-limited at 200 to 275 °C in rev-vdW-DF2, but may not be saturated, since at up to 100 K less the deposit rises steeply with a longer dose. Up to 400 °C the film is etched as RuO4 in only some functionals (300 to 400 °C in RPBE), so that may be their error.", "rev-vdW-DF2": 348.0, "r²SCAN+rVV10": 423.0, "optB88-vdW": 323.0, "RPBE": 373.0}, {"member": "O3", "note": "With shared crowding, none. The cycles already deposit from 373 K in optB88-vdW (solid C), and only the favouring of that solid keeps this from counting. How much of it would form wasn't calculated. At 325 °C rev-vdW-DF2 favours solid RuO2 after O3, by 0.66 eV an atom. The model keeps such atoms on top, for another dose to remove, so a real film may be less pure, or that solid. In the model all sites are alike, and each fragment and top has the best place that was found, so on this face every site can act as the step's edge, and the terraces have no paths of their own. As the precursor lands, a ligand already lets go of much of its hold on the metal, so its binding includes that, and its first barriers aren't those of the whole molecule. Whether a search finds such a form is partly chance, and can make similar precursors' binding differ by over 2 eV. The precursor's carbon has no sink in the model's main runs, so any that stays shuts the face, and limits the growth by assumption. A lack of deposition by the precursor alone, or a window's upper end, is therefore no sign that it's stable. In the other limit, if its carbon can also become graphite with no barrier, which may be too easy, the precursor alone first goes on depositing at 125 °C in rev-vdW-DF2. Only bare C atoms and chains become graphite, so any other fragments can jam the face, and delay that by over 100 K. RuO2 or RuO3 leaves as fast as its vapour pressure in the model allows at 550 to 650 °C in rev-vdW-DF2; 600 to 650 °C in r²SCAN+rVV10; 525 to 650 °C in optB88-vdW; 400 to 600 °C in RPBE. That rate is an upper bound, and the pressure can be several powers of ten off, so any etching, onset or end of growth there is unsure. Growth counts as self-limited at 125 and 250 to 525 °C in optB88-vdW, though it's unlimited at a lower temperature. Only thresholds tell the two apart, so it may still rise in step with the dose. At 125 °C in optB88-vdW the cycles don't settle, but swing, and their mean is given. Such swings need the model's uniform layer, and may not be real. Up to 400 °C the film is etched as RuO4 in only some functionals (300 to 400 °C in RPBE), so that may be their error. Near or below the simulated amounts of O*, DFT's layers rebuild the face or react, so their saturation is unsure, and a real face may go on reacting.", "rev-vdW-DF2": 498.0, "r²SCAN+rVV10": 498.0, "optB88-vdW": 523.0, "RPBE": 473.0}, {"member": "O3 and then H2", "note": "Perhaps lower in optB88-vdW. With shared crowding, none. At 250 °C rev-vdW-DF2 favours solid C after Ru(Me-amd)2(CO)2, by 0.62 eV an atom; and RuO2 after O3, by 0.72 eV an atom. The model keeps such atoms on top, for another dose to remove, so a real film may be less pure, or that solid. In the model all sites are alike, and each fragment and top has the best place that was found, so on this face every site can act as the step's edge, and the terraces have no paths of their own. As the precursor lands, a ligand already lets go of much of its hold on the metal, so its binding includes that, and its first barriers aren't those of the whole molecule. Whether a search finds such a form is partly chance, and can make similar precursors' binding differ by over 2 eV. The precursor's carbon has no sink in the model's main runs, so any that stays shuts the face, and limits the growth by assumption. A lack of deposition by the precursor alone, or a window's upper end, is therefore no sign that it's stable. In the other limit, if its carbon can also become graphite with no barrier, which may be too easy, the precursor alone first goes on depositing at 125 °C in rev-vdW-DF2. Only bare C atoms and chains become graphite, so any other fragments can jam the face, and delay that by over 100 K. RuO2 or RuO3 leaves as fast as its vapour pressure in the model allows at 550 to 650 °C in rev-vdW-DF2; 600 to 650 °C in r²SCAN+rVV10; 525 to 650 °C in optB88-vdW; 400 to 600 °C in RPBE. That rate is an upper bound, and the pressure can be several powers of ten off, so any etching, onset or end of growth there is unsure. Growth counts as self-limited at 125 and 250 to 500 °C in optB88-vdW, though it's unlimited at a lower temperature. Only thresholds tell the two apart, so it may still rise in step with the dose. Growth counts as self-limited at 200 to 275 °C in rev-vdW-DF2, but may not be saturated, since at up to 100 K less the deposit rises steeply with a longer dose. Up to 400 °C the film is etched as RuO4 in only some functionals (300 to 400 °C in RPBE), so that may be their error.", "rev-vdW-DF2": 348.0, "r²SCAN+rVV10": 423.0, "optB88-vdW": 323.0, "RPBE": 373.0}, {"member": "Si2H6", "note": "None up to 923 K in rev-vdW-DF2, r²SCAN+rVV10, optB88-vdW and RPBE. The cycles already deposit from 398 K in rev-vdW-DF2 (solid Si3N4), 323 K in optB88-vdW (solid SiO2) and 398 K in RPBE (solid Ru2Si3), and only the favouring of that solid keeps this from counting. How much of it would form wasn't calculated. In the model all sites are alike, and each fragment and top has the best place that was found, so on this face every site can act as the step's edge, and the terraces have no paths of their own. As the precursor lands, a ligand already lets go of much of its hold on the metal, so its binding includes that, and its first barriers aren't those of the whole molecule. Whether a search finds such a form is partly chance, and can make similar precursors' binding differ by over 2 eV. The precursor's carbon has no sink in the model's main runs, so any that stays shuts the face, and limits the growth by assumption. A lack of deposition by the precursor alone, or a window's upper end, is therefore no sign that it's stable. In the other limit, if its carbon can also become graphite with no barrier, which may be too easy, the precursor alone first goes on depositing at 125 °C in rev-vdW-DF2. Only bare C atoms and chains become graphite, so any other fragments can jam the face, and delay that by over 100 K. Growth counts as self-limited at 100 to 125 °C in optB88-vdW; 300 to 325 °C in RPBE, though it's unlimited at a lower temperature. Only thresholds tell the two apart, so it may still rise in step with the dose. At 100 to 125 °C in optB88-vdW the cycles don't settle, but swing, and their mean is given. Such swings need the model's uniform layer, and may not be real. Near or below the simulated amounts of Si*, DFT's layers rebuild the face or react, so their saturation is unsure, and a real face may go on reacting."}, {"member": "SiH4", "note": "None up to 923 K in rev-vdW-DF2, r²SCAN+rVV10, optB88-vdW and RPBE. The cycles already deposit from 398 K in rev-vdW-DF2 (solid Si3N4), 323 K in optB88-vdW (solid SiO2) and 398 K in RPBE (solid Ru2Si3), and only the favouring of that solid keeps this from counting. How much of it would form wasn't calculated. In the model all sites are alike, and each fragment and top has the best place that was found, so on this face every site can act as the step's edge, and the terraces have no paths of their own. As the precursor lands, a ligand already lets go of much of its hold on the metal, so its binding includes that, and its first barriers aren't those of the whole molecule. Whether a search finds such a form is partly chance, and can make similar precursors' binding differ by over 2 eV. The precursor's carbon has no sink in the model's main runs, so any that stays shuts the face, and limits the growth by assumption. A lack of deposition by the precursor alone, or a window's upper end, is therefore no sign that it's stable. In the other limit, if its carbon can also become graphite with no barrier, which may be too easy, the precursor alone first goes on depositing at 125 °C in rev-vdW-DF2. Only bare C atoms and chains become graphite, so any other fragments can jam the face, and delay that by over 100 K. Growth counts as self-limited at 100 to 125 °C in optB88-vdW; 300 to 325 °C in RPBE, though it's unlimited at a lower temperature. Only thresholds tell the two apart, so it may still rise in step with the dose. At 100 to 125 °C in optB88-vdW the cycles don't settle, but swing, and their mean is given. Such swings need the model's uniform layer, and may not be real. Near or below the simulated amounts of Si*, DFT's layers rebuild the face or react, so their saturation is unsure, and a real face may go on reacting."}], "agreement": {"margin": 25.0, "all methods but RPBE": {"on_each_member's_sign": {"agree": 9, "disagree": 0}, "on_each_pair's_order": {"agree": 17, "disagree": 4, "too_close_to_tell": 15}}, "all methods": {"on_each_member's_sign": {"agree": 9, "disagree": 0}, "on_each_pair's_order": {"agree": 4, "disagree": 8, "too_close_to_tell": 24}}, "optB88-vdW against rev-vdW-DF2": {"on_each_member's_sign": {"agree": 9, "disagree": 0}, "on_each_pair's_order": {"agree": 25, "disagree": 0, "too_close_to_tell": 11}, "mean_difference": -8.33, "mean_absolute_difference_as_percent_of_the_mean_size": 5.7, "mean_absolute_difference_in_changes_between_members_as_percent_of_their_mean_size": 25.6}, "r²SCAN+rVV10 against rev-vdW-DF2": {"on_each_member's_sign": {"agree": 8, "disagree": 0}, "on_each_pair's_order": {"agree": 13, "disagree": 4, "too_close_to_tell": 11}, "mean_difference": 71.9, "mean_absolute_difference_as_percent_of_the_mean_size": 16.0, "mean_absolute_difference_in_changes_between_members_as_percent_of_their_mean_size": 61.2}, "RPBE against rev-vdW-DF2": {"on_each_member's_sign": {"agree": 9, "disagree": 0}, "on_each_pair's_order": {"agree": 10, "disagree": 4, "too_close_to_tell": 22}, "mean_difference": -25.0, "mean_absolute_difference_as_percent_of_the_mean_size": 14.5, "mean_absolute_difference_in_changes_between_members_as_percent_of_their_mean_size": 88.9}}}, {"quantity": "the width of the film's window of self-limited growth up to 400 °C, in K (25 for each temperature in it)", "methods_and_checks": ["Our own mean-field simulations of thermal ALD on one face of the film, every 25 °C from 50 to 650 °C, with rate constants from plane-wave DFT: rev-vdW-DF2's structures and vibrations, and each functional's single points. Doses are 10 Pa of the precursor for 2 s and 100 Pa of each co-reactant for 10 s. optB88-vdW is close kin to rev-vdW-DF2, and RPBE has no dispersion, which can give a molecule a false barrier to landing. The model has only the film's own surface and buries free carbon only where a quantity says so, so it can miss the decomposition that ends a real window. It assumes that by-products never return, so that an uphill cycle can run, that a dose of Si or B limits itself, and that just one layer of a compound film can react in a cycle, and mixes freely. It also assumes that H and a co-reactant's own species don't crowd the precursor's, though in DFT's layers they do. Many windows rest on that, so a note gives rev-vdW-DF2's value with shared crowding where it differs. Each cycle has its own list of steps, whose choice can change a carbon-bearing precursor's growth hundreds of times, and decide whether there is any. A full layer can jam, since a step's products need their whole size in it, which can give a false lack of growth. Growth can be very sensitive to those sizes: making one residue 7% smaller cut one cycle's a hundredfold, and giving fragments that differ only in H their own sizes, in place of one, moved some onsets by over 200 K, in several functionals alike. Growth counts as the film's where it's near its composition, the precursor doesn't go on depositing with its residues, and no one foreign solid stays favoured, with over one atom a nm² of its foreign elements on the face, through all the doses (in unlimited growth, the precursor's) of the last cycle, or of most of the last ones where they swing. One usually is after some dose, so a real film may be impure. Growth doesn't count as self-limited where a longer dose of the precursor, or of a co-reactant with Al or Zn, was found to raise the deposit steeply, to several layers. All four functionals put every checked deposition from a halide, a carbonyl or RuO4 too far uphill, by about half of its enthalpy's mean size, so a lack of growth, or etching, may be false even where they agree. This model missed our pass mark against published processes (70% of each outcome right, and temperatures within 50 K, better than guessing their median and 75% in order). So did an earlier version, whose cases guided its changes. It ran at its own doses, on flat faces, and is fitted to no case, but wasn't built blind to any. Growth counted, self-limited or not, at any temperature that the paper tried, unless one foreign solid stayed favoured. The figures are rev-vdW-DF2's. Its new cases are too few for a pass. Of 6 processes that grew the metal, it grew it in 3, but all of those are just old cases with one more dose. In 6 that grew an oxide or a nitride, it grew no metal, but nothing else either. For 7 precursors, its temperatures of decomposition were a mean 219 K from the published ones (42% of the absolute temperature; +162 K with its sign), or 120 K (23%; +40 K) if their carbon can become graphite, against 85 K for guessing their median. Many of the published ones are only upper bounds, and one is disputed. On the old cases, which are no test of the changes, it grew the metal in 19 of the 24 that did (RPBE in 4, and rev-vdW-DF2 in 2 if every adsorbate crowds every other), and wrongly in 3 of the 11 that didn't. It was off by 78 K (16%; +58 K) in 18 lowest reported temperatures of growth, against 47 K for guessing, and by 267 K (50%; +255 K) in 8 of decomposition, or 126 K (24%; +37 K) with graphite, against 86 K. Temperatures outside 50 to 650 °C count as those ends, and without graphite 9 of the 15 precursors didn't decompose below 650 °C. Most of the processes that grew the metal burn the ligands of Ru, Rh or Ir, and none confirms the model's growth from a chloride, or of a silicide or an aluminide. The model also missed our pass mark on published processes for Co, Cu, Ni, Pt, W and four nitrides, with no silicide or aluminide among them. They were listed beforehand, but the model was then changed after runs on closely related cycles, and a few weren't calculated. In rev-vdW-DF2 it grew the metal in 13 of 15 that did (7 if every adsorbate crowds every other, and 4 in RPBE), though two of those were only a Cu precursor's own decomposition. The count stayed at 13 until more of nitrogen's steps were added, which made it 14, but that came after these results had been seen, so the gain is no test. It grew the metal in just 2 of 12 more that had been set aside as poorer tests. It grew a conducting nitride in 2 of 10 that did, and only from 450 °C. Of 28 that gave an oxide, another nitride or nothing, it wrongly grew the conductor in 11 (4 with that crowding), and nothing in 14. With O₂ or O₃ as the only co-reactant, all 12 processes of Co, Cu, Ni and W really gave oxides, but it gave the metal in 7. It was off by a mean 122 K (23% of the absolute temperature; +89 K with its sign) in 11 lowest reported temperatures of growth, most of all on the nitrides, against 79 K for guessing their median. In 11 temperatures of decomposition, many only bounds and none on Cu or Ni, it was off by 264 K (51%; +264 K), or 135 K (26%; +84 K) with graphite, against 66 K. Those figures count as 650 °C the 2 that didn't grow below that, and the 7 that didn't decompose (1 with graphite)."], "members": [{"member": "Al(CH3)3", "note": "In the model all sites are alike, and each fragment and top has the best place that was found, so on this face every site can act as the step's edge, and the terraces have no paths of their own. As the precursor lands, a ligand already lets go of much of its hold on the metal, so its binding includes that, and its first barriers aren't those of the whole molecule. Whether a search finds such a form is partly chance, and can make similar precursors' binding differ by over 2 eV. The precursor's carbon has no sink in the model's main runs, so any that stays shuts the face, and limits the growth by assumption. A lack of deposition by the precursor alone, or a window's upper end, is therefore no sign that it's stable. In the other limit, if its carbon can also become graphite with no barrier, which may be too easy, the precursor alone first goes on depositing at 125 °C in rev-vdW-DF2. Only bare C atoms and chains become graphite, so any other fragments can jam the face, and delay that by over 100 K.", "rev-vdW-DF2": 0.0, "r²SCAN+rVV10": 0.0, "optB88-vdW": 0.0, "RPBE": 0.0}, {"member": "B2H6", "note": "In the model all sites are alike, and each fragment and top has the best place that was found, so on this face every site can act as the step's edge, and the terraces have no paths of their own. As the precursor lands, a ligand already lets go of much of its hold on the metal, so its binding includes that, and its first barriers aren't those of the whole molecule. Whether a search finds such a form is partly chance, and can make similar precursors' binding differ by over 2 eV. The precursor's carbon has no sink in the model's main runs, so any that stays shuts the face, and limits the growth by assumption. A lack of deposition by the precursor alone, or a window's upper end, is therefore no sign that it's stable. In the other limit, if its carbon can also become graphite with no barrier, which may be too easy, the precursor alone first goes on depositing at 125 °C in rev-vdW-DF2. Only bare C atoms and chains become graphite, so any other fragments can jam the face, and delay that by over 100 K. Growth counts as self-limited at 100 to 125 °C in optB88-vdW; 300 to 325 °C in RPBE, though it's unlimited at a lower temperature. Only thresholds tell the two apart, so it may still rise in step with the dose. At 100 to 125 °C in optB88-vdW the cycles don't settle, but swing, and their mean is given. Such swings need the model's uniform layer, and may not be real. Near or below the simulated amounts of B*, DFT's layers rebuild the face or react, so their saturation is unsure, and a real face may go on reacting.", "rev-vdW-DF2": 0.0, "r²SCAN+rVV10": 0.0, "optB88-vdW": 0.0, "RPBE": 0.0}, {"member": "CH3OH", "note": "In the model all sites are alike, and each fragment and top has the best place that was found, so on this face every site can act as the step's edge, and the terraces have no paths of their own. As the precursor lands, a ligand already lets go of much of its hold on the metal, so its binding includes that, and its first barriers aren't those of the whole molecule. Whether a search finds such a form is partly chance, and can make similar precursors' binding differ by over 2 eV. The precursor's carbon has no sink in the model's main runs, so any that stays shuts the face, and limits the growth by assumption. A lack of deposition by the precursor alone, or a window's upper end, is therefore no sign that it's stable. In the other limit, if its carbon can also become graphite with no barrier, which may be too easy, the precursor alone first goes on depositing at 125 °C in rev-vdW-DF2. Only bare C atoms and chains become graphite, so any other fragments can jam the face, and delay that by over 100 K. Growth counts as self-limited at 75 to 125 and 325 °C in optB88-vdW; 275 to 375 °C in RPBE, though it's unlimited at a lower temperature. Only thresholds tell the two apart, so it may still rise in step with the dose. At 100 to 125 °C in optB88-vdW the cycles don't settle, but swing, and their mean is given. Such swings need the model's uniform layer, and may not be real.", "rev-vdW-DF2": 0.0, "r²SCAN+rVV10": 0.0, "optB88-vdW": 0.0, "RPBE": 75.0}, {"member": "H2", "note": "With shared crowding, 0 K. At 100 °C rev-vdW-DF2 favours solid C after Ru(Me-amd)2(CO)2, by 0.73 eV an atom. The model keeps such atoms on top, for another dose to remove, so a real film may be less pure, or that solid. In the model all sites are alike, and each fragment and top has the best place that was found, so on this face every site can act as the step's edge, and the terraces have no paths of their own. As the precursor lands, a ligand already lets go of much of its hold on the metal, so its binding includes that, and its first barriers aren't those of the whole molecule. Whether a search finds such a form is partly chance, and can make similar precursors' binding differ by over 2 eV. The precursor's carbon has no sink in the model's main runs, so any that stays shuts the face, and limits the growth by assumption. A lack of deposition by the precursor alone, or a window's upper end, is therefore no sign that it's stable. In the other limit, if its carbon can also become graphite with no barrier, which may be too easy, the precursor alone first goes on depositing at 125 °C in rev-vdW-DF2. Only bare C atoms and chains become graphite, so any other fragments can jam the face, and delay that by over 100 K. Growth counts as self-limited at 75 to 650 °C in optB88-vdW; 275 to 300 and 400 to 650 °C in RPBE, though it's unlimited at a lower temperature. Only thresholds tell the two apart, so it may still rise in step with the dose. At 125 °C in optB88-vdW the cycles don't settle, but swing, and their mean is given. Such swings need the model's uniform layer, and may not be real.", "rev-vdW-DF2": 25.0, "r²SCAN+rVV10": 0.0, "optB88-vdW": 75.0, "RPBE": 75.0}, {"member": "H2O", "note": "With shared crowding, 25 K. The precursor's own deposition leaves 0 K of rev-vdW-DF2's window if its carbon can also become graphite with no barrier. At 275 °C rev-vdW-DF2 favours solid RuO2 after H2O, by 0.11 eV an atom. The model keeps such atoms on top, for another dose to remove, so a real film may be less pure, or that solid. In the model all sites are alike, and each fragment and top has the best place that was found, so on this face every site can act as the step's edge, and the terraces have no paths of their own. As the precursor lands, a ligand already lets go of much of its hold on the metal, so its binding includes that, and its first barriers aren't those of the whole molecule. Whether a search finds such a form is partly chance, and can make similar precursors' binding differ by over 2 eV. The precursor's carbon has no sink in the model's main runs, so any that stays shuts the face, and limits the growth by assumption. A lack of deposition by the precursor alone, or a window's upper end, is therefore no sign that it's stable. In the other limit, if its carbon can also become graphite with no barrier, which may be too easy, the precursor alone first goes on depositing at 125 °C in rev-vdW-DF2. Only bare C atoms and chains become graphite, so any other fragments can jam the face, and delay that by over 100 K. Growth counts as self-limited at 150 to 650 °C in rev-vdW-DF2; 125 to 175 and 250 to 650 °C in optB88-vdW; 225 to 275 and 425 to 650 °C in RPBE, though it's unlimited at a lower temperature. Only thresholds tell the two apart, so it may still rise in step with the dose. At 75 °C in rev-vdW-DF2; 125 °C in optB88-vdW the cycles don't settle, but swing, and their mean is given. Such swings need the model's uniform layer, and may not be real.", "rev-vdW-DF2": 275.0, "r²SCAN+rVV10": 225.0, "optB88-vdW": 200.0, "RPBE": 75.0}, {"member": "HCOOH", "note": "With shared crowding, 50 K. The precursor's own deposition leaves 25 K of rev-vdW-DF2's window if its carbon can also become graphite with no barrier. At 300 °C rev-vdW-DF2 favours solid C after Ru(Me-amd)2(CO)2, by 0.37 eV an atom. The model keeps such atoms on top, for another dose to remove, so a real film may be less pure, or that solid. In the model all sites are alike, and each fragment and top has the best place that was found, so on this face every site can act as the step's edge, and the terraces have no paths of their own. As the precursor lands, a ligand already lets go of much of its hold on the metal, so its binding includes that, and its first barriers aren't those of the whole molecule. Whether a search finds such a form is partly chance, and can make similar precursors' binding differ by over 2 eV. The precursor's carbon has no sink in the model's main runs, so any that stays shuts the face, and limits the growth by assumption. A lack of deposition by the precursor alone, or a window's upper end, is therefore no sign that it's stable. In the other limit, if its carbon can also become graphite with no barrier, which may be too easy, the precursor alone first goes on depositing at 125 °C in rev-vdW-DF2. Only bare C atoms and chains become graphite, so any other fragments can jam the face, and delay that by over 100 K. Growth counts as self-limited at 175 to 650 °C in rev-vdW-DF2; 125 to 650 °C in optB88-vdW; 450 to 650 °C in RPBE, though it's unlimited at a lower temperature. Only thresholds tell the two apart, so it may still rise in step with the dose. At 125 °C in optB88-vdW the cycles don't settle, but swing, and their mean is given. Such swings need the model's uniform layer, and may not be real.", "rev-vdW-DF2": 250.0, "r²SCAN+rVV10": 175.0, "optB88-vdW": 250.0, "RPBE": 25.0}, {"member": "N2H4", "note": "With shared crowding, 125 K. The precursor's own deposition leaves 25 K of rev-vdW-DF2's window if its carbon can also become graphite with no barrier. At 325 °C rev-vdW-DF2 favours solid C after Ru(Me-amd)2(CO)2, by 0.56 eV an atom. The model keeps such atoms on top, for another dose to remove, so a real film may be less pure, or that solid. In the model all sites are alike, and each fragment and top has the best place that was found, so on this face every site can act as the step's edge, and the terraces have no paths of their own. As the precursor lands, a ligand already lets go of much of its hold on the metal, so its binding includes that, and its first barriers aren't those of the whole molecule. Whether a search finds such a form is partly chance, and can make similar precursors' binding differ by over 2 eV. The precursor's carbon has no sink in the model's main runs, so any that stays shuts the face, and limits the growth by assumption. A lack of deposition by the precursor alone, or a window's upper end, is therefore no sign that it's stable. In the other limit, if its carbon can also become graphite with no barrier, which may be too easy, the precursor alone first goes on depositing at 125 °C in rev-vdW-DF2. Only bare C atoms and chains become graphite, so any other fragments can jam the face, and delay that by over 100 K. Growth counts as self-limited at 250 to 650 °C in rev-vdW-DF2; 75 to 125 and 175 to 650 °C in optB88-vdW; 250 to 650 °C in RPBE, though it's unlimited at a lower temperature. Only thresholds tell the two apart, so it may still rise in step with the dose. At 125 °C in optB88-vdW the cycles don't settle, but swing, and their mean is given. Such swings need the model's uniform layer, and may not be real.", "rev-vdW-DF2": 200.0, "r²SCAN+rVV10": 125.0, "optB88-vdW": 250.0, "RPBE": 175.0}, {"member": "NH3", "note": "In the model all sites are alike, and each fragment and top has the best place that was found, so on this face every site can act as the step's edge, and the terraces have no paths of their own. As the precursor lands, a ligand already lets go of much of its hold on the metal, so its binding includes that, and its first barriers aren't those of the whole molecule. Whether a search finds such a form is partly chance, and can make similar precursors' binding differ by over 2 eV. The precursor's carbon has no sink in the model's main runs, so any that stays shuts the face, and limits the growth by assumption. A lack of deposition by the precursor alone, or a window's upper end, is therefore no sign that it's stable. In the other limit, if its carbon can also become graphite with no barrier, which may be too easy, the precursor alone first goes on depositing at 125 °C in rev-vdW-DF2. Only bare C atoms and chains become graphite, so any other fragments can jam the face, and delay that by over 100 K. Growth counts as self-limited at 375 to 650 °C in rev-vdW-DF2; 75 to 125 and 325 to 650 °C in optB88-vdW; 275 to 650 °C in RPBE, though it's unlimited at a lower temperature. Only thresholds tell the two apart, so it may still rise in step with the dose. At 125 °C in optB88-vdW the cycles don't settle, but swing, and their mean is given. Such swings need the model's uniform layer, and may not be real.", "rev-vdW-DF2": 0.0, "r²SCAN+rVV10": 0.0, "optB88-vdW": 0.0, "RPBE": 150.0}, {"member": "O2", "note": "With shared crowding, 0 K. The precursor's own deposition leaves 0 K of rev-vdW-DF2's window if its carbon can also become graphite with no barrier. At 325 °C rev-vdW-DF2 favours solid RuO2 after O2, by 0.66 eV an atom. The model keeps such atoms on top, for another dose to remove, so a real film may be less pure, or that solid. In the model all sites are alike, and each fragment and top has the best place that was found, so on this face every site can act as the step's edge, and the terraces have no paths of their own. As the precursor lands, a ligand already lets go of much of its hold on the metal, so its binding includes that, and its first barriers aren't those of the whole molecule. Whether a search finds such a form is partly chance, and can make similar precursors' binding differ by over 2 eV. The precursor's carbon has no sink in the model's main runs, so any that stays shuts the face, and limits the growth by assumption. A lack of deposition by the precursor alone, or a window's upper end, is therefore no sign that it's stable. In the other limit, if its carbon can also become graphite with no barrier, which may be too easy, the precursor alone first goes on depositing at 125 °C in rev-vdW-DF2. Only bare C atoms and chains become graphite, so any other fragments can jam the face, and delay that by over 100 K. RuO2 or RuO3 leaves as fast as its vapour pressure in the model allows at 550 to 650 °C in rev-vdW-DF2; 600 to 650 °C in r²SCAN+rVV10; 525 to 650 °C in optB88-vdW; 400 to 575 °C in RPBE. That rate is an upper bound, and the pressure can be several powers of ten off, so any etching, onset or end of growth there is unsure. Growth counts as self-limited at 125 and 250 to 500 °C in optB88-vdW, though it's unlimited at a lower temperature. Only thresholds tell the two apart, so it may still rise in step with the dose. At 125 °C in optB88-vdW the cycles don't settle, but swing, and their mean is given. Such swings need the model's uniform layer, and may not be real. Up to 400 °C the film is etched as RuO4 in only some functionals (300 to 400 °C in RPBE), so that may be their error. Near or below the simulated amounts of O*, DFT's layers rebuild the face or react, so their saturation is unsure, and a real face may go on reacting.", "rev-vdW-DF2": 200.0, "r²SCAN+rVV10": 200.0, "optB88-vdW": 175.0, "RPBE": 0.0}, {"member": "O2 and then H2", "note": "With shared crowding, 0 K. The precursor's own deposition leaves 50 K of rev-vdW-DF2's window if its carbon can also become graphite with no barrier. At 250 °C rev-vdW-DF2 favours solid C after Ru(Me-amd)2(CO)2, by 0.62 eV an atom; and RuO2 after O2, by 0.72 eV an atom. The model keeps such atoms on top, for another dose to remove, so a real film may be less pure, or that solid. In the model all sites are alike, and each fragment and top has the best place that was found, so on this face every site can act as the step's edge, and the terraces have no paths of their own. As the precursor lands, a ligand already lets go of much of its hold on the metal, so its binding includes that, and its first barriers aren't those of the whole molecule. Whether a search finds such a form is partly chance, and can make similar precursors' binding differ by over 2 eV. The precursor's carbon has no sink in the model's main runs, so any that stays shuts the face, and limits the growth by assumption. A lack of deposition by the precursor alone, or a window's upper end, is therefore no sign that it's stable. In the other limit, if its carbon can also become graphite with no barrier, which may be too easy, the precursor alone first goes on depositing at 125 °C in rev-vdW-DF2. Only bare C atoms and chains become graphite, so any other fragments can jam the face, and delay that by over 100 K. RuO2 or RuO3 leaves as fast as its vapour pressure in the model allows at 550 to 650 °C in rev-vdW-DF2; 600 to 650 °C in r²SCAN+rVV10; 525 to 650 °C in optB88-vdW; 400 to 575 °C in RPBE. That rate is an upper bound, and the pressure can be several powers of ten off, so any etching, onset or end of growth there is unsure. Growth counts as self-limited at 125 and 250 to 500 °C in optB88-vdW, though it's unlimited at a lower temperature. Only thresholds tell the two apart, so it may still rise in step with the dose. Growth counts as self-limited at 200 to 275 °C in rev-vdW-DF2, but may not be saturated, since at up to 100 K less the deposit rises steeply with a longer dose. Up to 400 °C the film is etched as RuO4 in only some functionals (300 to 400 °C in RPBE), so that may be their error.", "rev-vdW-DF2": 275.0, "r²SCAN+rVV10": 275.0, "optB88-vdW": 250.0, "RPBE": 0.0}, {"member": "O3", "note": "With shared crowding, 0 K. The precursor's own deposition leaves 0 K of rev-vdW-DF2's window if its carbon can also become graphite with no barrier. At 325 °C rev-vdW-DF2 favours solid RuO2 after O3, by 0.66 eV an atom. The model keeps such atoms on top, for another dose to remove, so a real film may be less pure, or that solid. In the model all sites are alike, and each fragment and top has the best place that was found, so on this face every site can act as the step's edge, and the terraces have no paths of their own. As the precursor lands, a ligand already lets go of much of its hold on the metal, so its binding includes that, and its first barriers aren't those of the whole molecule. Whether a search finds such a form is partly chance, and can make similar precursors' binding differ by over 2 eV. The precursor's carbon has no sink in the model's main runs, so any that stays shuts the face, and limits the growth by assumption. A lack of deposition by the precursor alone, or a window's upper end, is therefore no sign that it's stable. In the other limit, if its carbon can also become graphite with no barrier, which may be too easy, the precursor alone first goes on depositing at 125 °C in rev-vdW-DF2. Only bare C atoms and chains become graphite, so any other fragments can jam the face, and delay that by over 100 K. RuO2 or RuO3 leaves as fast as its vapour pressure in the model allows at 550 to 650 °C in rev-vdW-DF2; 600 to 650 °C in r²SCAN+rVV10; 525 to 650 °C in optB88-vdW; 400 to 600 °C in RPBE. That rate is an upper bound, and the pressure can be several powers of ten off, so any etching, onset or end of growth there is unsure. Growth counts as self-limited at 125 and 250 to 525 °C in optB88-vdW, though it's unlimited at a lower temperature. Only thresholds tell the two apart, so it may still rise in step with the dose. At 125 °C in optB88-vdW the cycles don't settle, but swing, and their mean is given. Such swings need the model's uniform layer, and may not be real. Up to 400 °C the film is etched as RuO4 in only some functionals (300 to 400 °C in RPBE), so that may be their error. Near or below the simulated amounts of O*, DFT's layers rebuild the face or react, so their saturation is unsure, and a real face may go on reacting.", "rev-vdW-DF2": 200.0, "r²SCAN+rVV10": 200.0, "optB88-vdW": 175.0, "RPBE": 0.0}, {"member": "O3 and then H2", "note": "With shared crowding, 0 K. The precursor's own deposition leaves 50 K of rev-vdW-DF2's window if its carbon can also become graphite with no barrier. At 250 °C rev-vdW-DF2 favours solid C after Ru(Me-amd)2(CO)2, by 0.62 eV an atom; and RuO2 after O3, by 0.72 eV an atom. The model keeps such atoms on top, for another dose to remove, so a real film may be less pure, or that solid. In the model all sites are alike, and each fragment and top has the best place that was found, so on this face every site can act as the step's edge, and the terraces have no paths of their own. As the precursor lands, a ligand already lets go of much of its hold on the metal, so its binding includes that, and its first barriers aren't those of the whole molecule. Whether a search finds such a form is partly chance, and can make similar precursors' binding differ by over 2 eV. The precursor's carbon has no sink in the model's main runs, so any that stays shuts the face, and limits the growth by assumption. A lack of deposition by the precursor alone, or a window's upper end, is therefore no sign that it's stable. In the other limit, if its carbon can also become graphite with no barrier, which may be too easy, the precursor alone first goes on depositing at 125 °C in rev-vdW-DF2. Only bare C atoms and chains become graphite, so any other fragments can jam the face, and delay that by over 100 K. RuO2 or RuO3 leaves as fast as its vapour pressure in the model allows at 550 to 650 °C in rev-vdW-DF2; 600 to 650 °C in r²SCAN+rVV10; 525 to 650 °C in optB88-vdW; 400 to 600 °C in RPBE. That rate is an upper bound, and the pressure can be several powers of ten off, so any etching, onset or end of growth there is unsure. Growth counts as self-limited at 125 and 250 to 500 °C in optB88-vdW, though it's unlimited at a lower temperature. Only thresholds tell the two apart, so it may still rise in step with the dose. Growth counts as self-limited at 200 to 275 °C in rev-vdW-DF2, but may not be saturated, since at up to 100 K less the deposit rises steeply with a longer dose. Up to 400 °C the film is etched as RuO4 in only some functionals (300 to 400 °C in RPBE), so that may be their error.", "rev-vdW-DF2": 275.0, "r²SCAN+rVV10": 275.0, "optB88-vdW": 250.0, "RPBE": 0.0}, {"member": "Si2H6", "note": "In the model all sites are alike, and each fragment and top has the best place that was found, so on this face every site can act as the step's edge, and the terraces have no paths of their own. As the precursor lands, a ligand already lets go of much of its hold on the metal, so its binding includes that, and its first barriers aren't those of the whole molecule. Whether a search finds such a form is partly chance, and can make similar precursors' binding differ by over 2 eV. The precursor's carbon has no sink in the model's main runs, so any that stays shuts the face, and limits the growth by assumption. A lack of deposition by the precursor alone, or a window's upper end, is therefore no sign that it's stable. In the other limit, if its carbon can also become graphite with no barrier, which may be too easy, the precursor alone first goes on depositing at 125 °C in rev-vdW-DF2. Only bare C atoms and chains become graphite, so any other fragments can jam the face, and delay that by over 100 K. Growth counts as self-limited at 100 to 125 °C in optB88-vdW; 300 to 325 °C in RPBE, though it's unlimited at a lower temperature. Only thresholds tell the two apart, so it may still rise in step with the dose. At 100 to 125 °C in optB88-vdW the cycles don't settle, but swing, and their mean is given. Such swings need the model's uniform layer, and may not be real. Near or below the simulated amounts of Si*, DFT's layers rebuild the face or react, so their saturation is unsure, and a real face may go on reacting.", "rev-vdW-DF2": 0.0, "r²SCAN+rVV10": 0.0, "optB88-vdW": 0.0, "RPBE": 0.0}, {"member": "SiH4", "note": "In the model all sites are alike, and each fragment and top has the best place that was found, so on this face every site can act as the step's edge, and the terraces have no paths of their own. As the precursor lands, a ligand already lets go of much of its hold on the metal, so its binding includes that, and its first barriers aren't those of the whole molecule. Whether a search finds such a form is partly chance, and can make similar precursors' binding differ by over 2 eV. The precursor's carbon has no sink in the model's main runs, so any that stays shuts the face, and limits the growth by assumption. A lack of deposition by the precursor alone, or a window's upper end, is therefore no sign that it's stable. In the other limit, if its carbon can also become graphite with no barrier, which may be too easy, the precursor alone first goes on depositing at 125 °C in rev-vdW-DF2. Only bare C atoms and chains become graphite, so any other fragments can jam the face, and delay that by over 100 K. Growth counts as self-limited at 100 to 125 °C in optB88-vdW; 300 to 325 °C in RPBE, though it's unlimited at a lower temperature. Only thresholds tell the two apart, so it may still rise in step with the dose. At 100 to 125 °C in optB88-vdW the cycles don't settle, but swing, and their mean is given. Such swings need the model's uniform layer, and may not be real. Near or below the simulated amounts of Si*, DFT's layers rebuild the face or react, so their saturation is unsure, and a real face may go on reacting.", "rev-vdW-DF2": 0.0, "r²SCAN+rVV10": 0.0, "optB88-vdW": 0.0, "RPBE": 0.0}], "agreement": {"margin": 25.0, "all methods but RPBE": {"on_each_member's_sign": {"agree": 7, "disagree": 0, "too_close_to_tell": 7}, "on_each_pair's_order": {"agree": 53, "disagree": 4, "too_close_to_tell": 34}}, "all methods": {"on_each_member's_sign": {"agree": 2, "disagree": 0, "too_close_to_tell": 12}, "on_each_pair's_order": {"agree": 10, "disagree": 26, "too_close_to_tell": 55}}, "r²SCAN+rVV10 against rev-vdW-DF2": {"on_each_member's_sign": {"agree": 7, "disagree": 0, "too_close_to_tell": 7}, "on_each_pair's_order": {"agree": 57, "disagree": 0, "too_close_to_tell": 34}, "mean_difference": -16.1, "mean_absolute_difference_as_percent_of_the_mean_size": 13.2, "mean_absolute_difference_in_changes_between_members_as_percent_of_their_mean_size": 19.2}, "optB88-vdW against rev-vdW-DF2": {"on_each_member's_sign": {"agree": 7, "disagree": 0, "too_close_to_tell": 7}, "on_each_pair's_order": {"agree": 55, "disagree": 1, "too_close_to_tell": 35}, "mean_difference": -5.36, "mean_absolute_difference_as_percent_of_the_mean_size": 16.2, "mean_absolute_difference_in_changes_between_members_as_percent_of_their_mean_size": 23.6}, "RPBE against rev-vdW-DF2": {"on_each_member's_sign": {"agree": 2, "disagree": 0, "too_close_to_tell": 12}, "on_each_pair's_order": {"agree": 12, "disagree": 20, "too_close_to_tell": 59}, "mean_difference": -80.4, "mean_absolute_difference_as_percent_of_the_mean_size": 98.5, "mean_absolute_difference_in_changes_between_members_as_percent_of_their_mean_size": 118.1}}}]}